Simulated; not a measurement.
{"material": "I4₁/a NbO₂(100) on R3m ZrCl₂(0001)", "family": "junctions of semiconductors and insulators", "design": {"substrate": "ZrCl2", "film": "NbO2", "fit": 1}, "method": "One abrupt interface between two stoichiometric slabs in vacuum, at 0 K, with the film strained to the substrate. Indices are on the axes of each space group's standard setting. Each crystal was relaxed beforehand in r²SCAN+rVV10 in VASP. The learned potential PET-MAD ranked its faces and endings, and with D3 chose the arrangement, and but for magnetic metals and some other magnets set the film's thinning and inner displacements and each slab's far face, which DFT holds as they are. r²SCAN+rVV10 in our DFT code (PAW, 480 eV, dipole correction) relaxed up to 6 Å on each side of the interface, and the same atoms of each slab alone, for up to three pairs of endings. The values are those of the pair with the highest work of separation less the cost of its two cuts, which is the potential's less what the bare slabs gain in DFT. Band edges are those of the unstrained bulk crystals in HSE06, plus any spin–orbit shift from r²SCAN in VASP, lined up by the atoms' potentials in each slab's middle, and followed to the interface along any field there.", "check_against_measurements": {"summary": "The valence offsets were compared with published measurements on 103 pairs, whatever face was measured, and the conduction offsets on 40, many of them derived from measured gaps. They were 0.91 and 0.93 eV off (root mean square). Half of the valence offsets were within 0.38 eV, but 19 missed by over 1 eV, and the worst by 3.9 eV. Sorted afterwards, those with a face that is said to be made neutral by a partly filled plane, or with a warning of a field, did no better than predicting no change, and those with a gap of over 6 eV were about 1.2 eV off. The work and the dipole are unchecked. About a fifth of the library was added after this comparison: most of its magnets, ordered alloys and semimetals, every crystal of over 24 atoms, and those with Pr, Nd or a noble gas.", "properties": {"valence offset": {"bar": "missed, with a mean error in a change of 0.92 eV, against a bar of 0.35 and 1.76 for predicting no change", "least_change_taken_as_resolved": "0.95 eV"}, "conduction offset": {"bar": "missed, with a mean error in a change of 0.70 eV, against a bar of 0.35 and 1.42 for predicting no change", "least_change_taken_as_resolved": "0.95 eV"}}}, "known_limit": "Our DFT code often warns that a k-mesh, which is shifted off Γ, lacks the crystal's symmetry. For 107 bulk crystals with that warning, the HSE06 gaps were within 0.1 eV of VASP's. Its effect on the slabs is untested.", "warnings": ["Only those faces of NbO₂ that have small cells were tried, so it may have one of lower energy.", "Nothing tests how far the two crystals would react in time, or whether this interface could be grown. Other faces, endings or oxygen contents can give very different values."], "caution": "Some of these results are doubtful; see the notes after them.", "substrate": {"formula": "ZrCl2", "space_group": "R3m", "lattice_lengths_A": [3.389, 3.389, 19.423], "face": "(0001)", "cells_in_the_ending": 1, "outer_planes_before_relaxing": "Cl, Zr at 1.7 Å", "on_the_relaxed_bare_face": "each element's outermost atom lies at a depth of 0.0 Å for Cl and 1.7 Å for Zr", "hse06_gap_eV": 1.37, "r2scan_rvv10_gap_without_spin_orbit_coupling_eV": 1.02, "spin_orbit_coupling_included": true, "bare_ionisation_energy_eV": 4.35, "bare_electron_affinity_eV": 2.99}, "film": {"formula": "NbO2", "space_group": "I4_1/a", "lattice_lengths_A": [13.685, 13.685, 5.986], "face": "(100)", "cells_in_the_ending": 1, "outer_planes_before_relaxing": "O₄, Nb₈O₈ at 1.5 Å, O₄ at 3.0 Å", "on_the_relaxed_bare_face": "each element's outermost atom lies at a depth of 0.0 Å for O and 1.1 Å for Nb", "note": "The lattice lengths are the unstrained crystal's, and the bare levels the strained film's.", "hse06_gap_eV": 1.52, "r2scan_rvv10_gap_without_spin_orbit_coupling_eV": 0.72, "spin_orbit_coupling_included": true, "bare_ionisation_energy_eV": 4.99, "bare_electron_affinity_eV": 3.47}, "fit": "1 cell of NbO₂(100) on 8 of ZrCl₂(0001), with [001] along [10-10], in 79.6 Å² and 288 atoms; the film is strained by −0.9% and −1.9% in the plane and +1.1% along its normal", "values": {"valence_offset_eV": -0.57, "conduction_offset_eV": -0.42, "work_of_separation_J_per_m2": 0.28, "shortest_distance_across_A": 2.97, "interface_dipole_eV": 0.06, "alignment": "staggered (type II), with the lower conduction edge in NbO₂ and the higher valence edge in ZrCl₂"}, "standard_errors": {}, "definitions": {"valence_offset_eV": "The film's valence edge less the substrate's.", "conduction_offset_eV": "The film's conduction edge less the substrate's.", "work_of_separation_J_per_m2": "The energy to part the interface into two relaxed slabs, with the film still strained.", "shortest_distance_across_A": "The shortest distance between an atom of the substrate and one of the film.", "interface_dipole_eV": "How far joining raises the film's levels against the substrate's, from where a common vacuum level puts them."}, "search": ["the learned potential PET-MAD, with D3's dispersion, relaxed 32 placings of 2 pairs of endings, and has a work of separation of 0.29 J/m² for this one", "ZrCl₂ ends, before relaxing and in one cell of its face, in Cl, Zr at 1.7 Å", "NbO₂ ends, before relaxing and in one cell of its face, in O₄, Nb₈O₈ at 1.5 Å, O₄ at 3.0 Å"], "other_endings": ["in the same DFT with NbO₂ ending in another arrangement of the same planes, which ranks 0.03 J/m² behind: valence offset −0.58 eV, conduction offset −0.43 eV, dipole +0.07 eV and work of separation 0.28 J/m², with a bare ionisation energy of 5.00 eV for NbO₂ and O–Cl nearest across (its joined cell's furthest atom, of Nb, moved 0.32 Å; less sure, for next to no gap in the joined cell and states deep in a bare slab's gap)", "another pair of endings ties with the first, in this ranking or in the potential's alone, so its values could have come first"], "bonding": "shortest distance across 2.97 Å (O–Cl, the film's atom first); contacts within 1.17 times their covalent radii and 0.7 Å of both atoms' shortest: none", "structure": {"cell_A": [[0.0, 5.87, 0.0], [-13.556, 0.0, 0.0], [0.0, 0.0, 67.2]], "symbols": "Cl Zr Cl Cl Zr Cl Cl Zr Cl Cl Zr Cl Cl Zr Cl Cl Zr Cl Cl Zr Cl Cl Zr Cl Cl Zr Cl Cl Zr Cl Cl Zr Cl Cl Zr Cl Cl Zr Cl Cl Zr Cl Cl Zr Cl Cl Zr Cl Cl Zr Cl Cl Zr Cl Cl Zr Cl Cl Zr Cl Cl Zr Cl Cl Zr Cl Cl Zr Cl Cl Zr Cl Cl Zr Cl Cl Zr Cl Cl Zr Cl Cl Zr Cl Cl Zr Cl Cl Zr Cl Cl Zr Cl Cl Zr Cl O O O O Nb Nb O O Nb Nb O O Nb Nb O O O O Nb Nb O O O O O O O O Nb Nb O O O O Nb Nb O O Nb Nb O O Nb Nb O O O O O O O O Nb Nb O O Nb Nb O O Nb Nb O O O O Nb Nb O O O O O O O O Nb Nb O O O O Nb Nb O O Nb Nb O O Nb Nb O O O O O O O O Nb Nb Nb Nb O O O O Nb Nb O O O O Nb Nb O O O O O O O O Nb Nb O O O O Nb Nb O O Nb Nb O O Nb Nb O O O O O O O O Nb Nb O O Nb Nb O O Nb Nb O O O O Nb Nb O O O O O O O O Nb Nb O O O O Nb Nb O O Nb Nb O O Nb Nb O O O O", "substrate_atoms": 96, "positions_from_the_learned_potential_A": [[-8.47, 0.98, 7.4], [-8.47, 2.93, 9.12], [-8.47, 0.98, 10.83], [-8.47, 2.93, 13.86], [-10.17, 1.96, 15.57], [-10.17, 0.0, 17.29], [-10.17, 1.96, 20.33], [-8.47, 0.98, 22.05], [-10.17, 1.96, 23.76], [-8.46, 0.97, 26.79], [-8.46, 2.92, 28.51], [-8.46, 0.97, 30.26], [-10.17, 3.91, 7.4], [-10.17, 0.0, 9.12], [-10.17, 3.91, 10.83], [-10.17, -0.0, 13.86], [-11.86, 4.89, 15.57], [-11.86, 2.93, 17.29], [-11.86, 4.89, 20.33], [-10.17, 3.91, 22.05], [-11.86, 4.89, 23.76], [-10.15, 3.9, 26.78], [-10.15, 5.86, 28.51], [-10.16, 3.9, 30.24], [-5.08, 0.98, 7.4], [-5.08, 2.93, 9.12], [-5.08, 0.98, 10.83], [-5.08, 2.93, 13.86], [-6.78, 1.96, 15.57], [-6.78, 0.0, 17.29], [-6.78, 1.96, 20.33], [-5.08, 0.98, 22.05], [-6.78, 1.96, 23.76], [-5.07, 0.97, 26.78], [-5.07, 2.94, 28.5], [-5.06, 0.97, 30.17], [-6.78, 3.91, 7.4], [-6.78, 0.0, 9.12], [-6.78, 3.91, 10.83], [-6.78, -0.0, 13.86], [-8.47, 4.89, 15.57], [-8.47, 2.93, 17.29], [-8.47, 4.89, 20.33], [-6.78, 3.91, 22.05], [-8.47, 4.89, 23.76], [-6.77, 3.91, 26.78], [-6.77, 5.87, 28.51], [-6.77, 3.91, 30.21], [-1.69, 0.98, 7.4], [-1.7, 2.93, 9.12], [-1.69, 0.98, 10.83], [-1.69, 2.93, 13.86], [-3.39, 1.96, 15.57], [-3.39, 0.0, 17.29], [-3.39, 1.96, 20.33], [-1.69, 0.98, 22.05], [-3.39, 1.96, 23.76], [-1.68, 0.97, 26.78], [-1.68, 2.93, 28.51], [-1.68, 0.97, 30.25], [-3.39, 3.91, 7.4], [-3.39, 0.0, 9.12], [-3.39, 3.91, 10.83], [-3.39, 5.87, 13.86], [-5.08, 4.89, 15.57], [-5.08, 2.93, 17.29], [-5.08, 4.89, 20.33], [-3.39, 3.91, 22.05], [-5.08, 4.89, 23.76], [-3.37, 3.91, 26.78], [-3.37, 5.86, 28.5], [-3.38, 3.9, 30.24], [-11.86, 0.98, 7.4], [-11.86, 2.93, 9.12], [-11.86, 0.98, 10.83], [-11.86, 2.93, 13.86], [-0.0, 1.96, 15.57], [-13.56, 0.0, 17.29], [0.0, 1.96, 20.33], [-11.86, 0.98, 22.05], [-13.56, 1.96, 23.76], [-11.84, 0.97, 26.78], [-11.85, 2.94, 28.5], [-11.84, 0.97, 30.17], [-13.56, 3.91, 7.4], [-0.0, 0.0, 9.12], [-13.56, 3.91, 10.83], [-0.0, -0.0, 13.86], [-1.69, 4.89, 15.57], [-1.69, 2.93, 17.29], [-1.69, 4.89, 20.33], [-0.0, 3.91, 22.05], [-1.69, 4.89, 23.76], [-13.54, 3.91, 26.78], [-13.55, 5.86, 28.5], [-13.55, 3.91, 30.21], [-2.13, 5.35, 59.79], [-8.91, 5.31, 59.8], [-2.13, 2.36, 59.77], [-8.9, 2.42, 59.77], [-12.29, 5.4, 58.25], [-5.51, 5.23, 58.25], [-10.99, 3.82, 58.65], [-4.21, 0.95, 58.64], [-2.21, 0.91, 58.5], [-8.99, 3.88, 58.51], [-6.82, 0.95, 58.66], [-0.04, 3.82, 58.66], [-2.05, 3.87, 58.63], [-8.83, 0.93, 58.64], [-6.9, 3.82, 58.66], [-0.13, 0.96, 58.65], [-10.93, 0.97, 58.71], [-4.14, 3.81, 58.71], [-5.52, 2.46, 58.07], [-12.29, 2.32, 58.07], [-2.13, 2.41, 57.11], [-8.91, 2.38, 57.11], [-2.13, 5.3, 57.12], [-8.91, 5.36, 57.13], [-12.26, 5.27, 56.41], [-5.48, 5.39, 56.41], [-12.28, 2.4, 56.25], [-5.5, 2.4, 56.24], [-8.88, 2.23, 55.03], [-2.1, 2.56, 55.02], [-3.65, 3.82, 54.99], [-10.42, 0.97, 55.01], [-7.36, 0.94, 55.0], [-0.57, 3.84, 54.99], [-12.39, 0.74, 54.83], [-5.61, 4.05, 54.83], [-7.56, 3.87, 55.04], [-0.78, 0.93, 55.04], [-12.15, 4.01, 54.81], [-5.37, 0.78, 54.81], [-3.42, 0.94, 55.03], [-10.2, 3.85, 55.04], [-2.11, 5.2, 54.78], [-8.89, 5.46, 54.77], [-12.26, 2.39, 53.48], [-5.52, 2.39, 53.48], [-12.28, 5.29, 53.33], [-5.49, 5.37, 53.33], [-8.9, 2.44, 53.0], [-2.12, 2.36, 52.99], [-8.92, 5.35, 52.84], [-2.12, 5.34, 52.85], [-5.54, 2.58, 51.56], [-12.29, 2.25, 51.56], [-4.19, 0.94, 51.45], [-10.96, 3.9, 51.43], [-9.04, 3.72, 51.44], [-2.28, 1.09, 51.44], [-0.09, 3.88, 51.43], [-6.88, 0.92, 51.44], [-8.79, 1.12, 51.44], [-2.0, 3.69, 51.45], [-0.27, 0.89, 51.43], [-7.05, 3.95, 51.43], [-3.99, 3.92, 51.43], [-10.77, 0.87, 51.42], [-12.31, 5.49, 51.27], [-5.52, 5.21, 51.27], [-8.9, 5.34, 50.05], [-2.13, 5.35, 50.05], [-8.89, 2.44, 49.87], [-2.15, 2.37, 49.88], [-5.51, 2.35, 49.53], [-12.26, 2.43, 49.53], [-5.5, 5.33, 49.35], [-12.28, 5.32, 49.35], [-2.1, 5.18, 48.13], [-8.89, 5.46, 48.13], [-10.42, 0.86, 47.98], [-3.64, 3.93, 47.98], [-0.58, 3.9, 47.98], [-7.35, 0.85, 47.97], [-5.62, 3.69, 47.96], [-12.41, 1.11, 47.96], [-0.76, 0.92, 47.97], [-7.53, 3.86, 47.97], [-5.36, 1.08, 47.96], [-12.13, 3.71, 47.96], [-10.22, 3.86, 47.96], [-3.45, 0.9, 47.98], [-8.87, 2.21, 47.85], [-2.13, 2.55, 47.84], [-5.49, 5.32, 46.56], [-12.3, 5.33, 46.56], [-5.5, 2.36, 46.41], [-12.27, 2.43, 46.41], [-2.13, 5.38, 46.08], [-8.9, 5.3, 46.07], [-2.15, 2.41, 45.92], [-8.9, 2.4, 45.93], [-12.32, 5.52, 44.64], [-5.51, 5.19, 44.64], [-2.27, 0.78, 44.52], [-9.05, 4.02, 44.52], [-10.97, 3.87, 44.53], [-4.18, 0.96, 44.51], [-6.87, 0.95, 44.51], [-0.1, 3.86, 44.52], [-2.02, 4.05, 44.52], [-8.78, 0.76, 44.52], [-7.05, 3.82, 44.5], [-0.28, 1.02, 44.51], [-10.76, 0.99, 44.51], [-3.99, 3.8, 44.5], [-5.53, 2.56, 44.35], [-12.29, 2.28, 44.35], [-2.13, 2.4, 43.13], [-8.91, 2.41, 43.13], [-2.11, 5.38, 42.95], [-8.93, 5.3, 42.96], [-12.29, 5.28, 42.61], [-5.48, 5.37, 42.61], [-12.28, 2.4, 42.43], [-5.5, 2.39, 42.43], [-8.88, 2.25, 41.21], [-2.11, 2.52, 41.21], [-3.65, 3.8, 41.06], [-10.42, 1.0, 41.06], [-7.36, 0.96, 41.06], [-0.57, 3.78, 41.05], [-12.39, 0.75, 41.04], [-5.63, 4.04, 41.04], [-7.54, 3.86, 41.05], [-0.75, 0.93, 41.05], [-12.14, 4.02, 41.04], [-5.35, 0.78, 41.04], [-3.44, 0.93, 41.04], [-10.23, 3.84, 41.06], [-2.09, 5.15, 40.93], [-8.9, 5.49, 40.92], [-12.26, 2.39, 39.64], [-5.52, 2.39, 39.64], [-12.28, 5.29, 39.49], [-5.49, 5.37, 39.49], [-8.9, 2.44, 39.16], [-2.12, 2.36, 39.15], [-8.92, 5.35, 39.0], [-2.12, 5.34, 39.01], [-5.54, 2.53, 37.7], [-12.3, 2.27, 37.71], [-4.21, 0.93, 37.46], [-10.99, 3.88, 37.45], [-9.04, 3.72, 37.67], [-2.26, 1.08, 37.67], [-0.07, 3.87, 37.43], [-6.85, 0.92, 37.44], [-8.8, 1.12, 37.65], [-2.02, 3.69, 37.65], [-0.28, 0.9, 37.48], [-7.06, 3.91, 37.48], [-3.99, 3.89, 37.49], [-10.76, 0.9, 37.48], [-12.31, 5.5, 37.48], [-5.53, 5.17, 37.47], [-8.92, 5.34, 36.23], [-2.15, 5.33, 36.23], [-8.93, 2.46, 36.06], [-2.15, 2.34, 36.07], [-5.5, 2.43, 35.38], [-12.27, 2.36, 35.38], [-5.48, 5.31, 35.39], [-12.27, 5.36, 35.39], [-2.11, 5.26, 34.41], [-8.88, 5.4, 34.41], [-10.25, 0.88, 33.75], [-3.48, 3.91, 33.76], [-0.71, 3.91, 33.85], [-7.47, 0.88, 33.85], [-5.56, 3.89, 33.86], [-12.34, 0.93, 33.87], [-0.8, 0.88, 33.82], [-7.58, 3.9, 33.83], [-5.41, 0.97, 34.02], [-12.19, 3.85, 34.02], [-10.19, 3.89, 33.85], [-3.41, 0.89, 33.83], [-8.88, 2.3, 34.22], [-2.11, 2.48, 34.22], [-5.51, 5.37, 32.73], [-12.28, 5.29, 32.74], [-5.5, 2.39, 32.73], [-12.29, 2.42, 32.73]], "relaxed_positions_A": [[-8.47, 0.98, 7.4], [-8.47, 2.93, 9.12], [-8.47, 0.98, 10.83], [-8.47, 2.93, 13.86], [-10.17, 1.96, 15.57], [-10.17, 0.0, 17.29], [-10.17, 1.96, 20.33], [-8.47, 0.98, 22.05], [-10.17, 1.96, 23.76], [-8.46, 0.97, 26.79], [-8.46, 2.92, 28.51], [-8.46, 0.97, 30.25], [-10.17, 3.91, 7.4], [-10.17, 0.0, 9.12], [-10.17, 3.91, 10.83], [-10.17, 0.0, 13.86], [-11.86, 4.89, 15.57], [-11.86, 2.93, 17.29], [-11.86, 4.89, 20.33], [-10.17, 3.91, 22.05], [-11.86, 4.89, 23.76], [-10.15, 3.9, 26.79], [-10.15, 5.86, 28.5], [-10.16, 3.9, 30.24], [-5.08, 0.98, 7.4], [-5.08, 2.93, 9.12], [-5.08, 0.98, 10.83], [-5.08, 2.93, 13.86], [-6.78, 1.96, 15.57], [-6.78, 0.0, 17.29], [-6.78, 1.96, 20.33], [-5.08, 0.98, 22.05], [-6.78, 1.96, 23.76], [-5.07, 0.97, 26.79], [-5.07, 2.93, 28.5], [-5.06, 0.97, 30.17], [-6.78, 3.91, 7.4], [-6.78, 0.0, 9.12], [-6.78, 3.91, 10.83], [-6.78, 0.0, 13.86], [-8.47, 4.89, 15.57], [-8.47, 2.93, 17.29], [-8.47, 4.89, 20.33], [-6.78, 3.91, 22.05], [-8.47, 4.89, 23.76], [-6.77, 3.9, 26.79], [-6.77, 5.86, 28.5], [-6.77, 3.91, 30.21], [-1.69, 0.98, 7.4], [-1.7, 2.93, 9.12], [-1.69, 0.98, 10.83], [-1.69, 2.93, 13.86], [-3.39, 1.96, 15.57], [-3.39, 0.0, 17.29], [-3.39, 1.96, 20.33], [-1.69, 0.98, 22.05], [-3.39, 1.96, 23.76], [-1.68, 0.97, 26.79], [-1.68, 2.93, 28.51], [-1.68, 0.97, 30.25], [-3.39, 3.91, 7.4], [-3.39, 0.0, 9.12], [-3.39, 3.91, 10.83], [-3.39, 5.87, 13.86], [-5.08, 4.89, 15.57], [-5.08, 2.93, 17.29], [-5.08, 4.89, 20.33], [-3.39, 3.91, 22.05], [-5.08, 4.89, 23.76], [-3.37, 3.9, 26.79], [-3.37, 5.86, 28.5], [-3.38, 3.9, 30.24], [-11.86, 0.98, 7.4], [-11.86, 2.93, 9.12], [-11.86, 0.98, 10.83], [-11.86, 2.93, 13.86], [0.0, 1.96, 15.57], [-13.56, 0.0, 17.29], [0.0, 1.96, 20.33], [-11.86, 0.98, 22.05], [-13.56, 1.96, 23.76], [-11.85, 0.97, 26.79], [-11.85, 2.93, 28.5], [-11.84, 0.97, 30.17], [-13.56, 3.91, 7.4], [-0.0, 0.0, 9.12], [-13.56, 3.91, 10.83], [0.0, 0.0, 13.86], [-1.69, 4.89, 15.57], [-1.69, 2.93, 17.29], [-1.69, 4.89, 20.33], [0.0, 3.91, 22.05], [-1.69, 4.89, 23.76], [-13.55, 3.9, 26.79], [-13.55, 5.86, 28.5], [-13.55, 3.9, 30.21], [-2.14, 5.35, 59.78], [-8.92, 5.31, 59.78], [-2.14, 2.36, 59.75], [-8.92, 2.42, 59.76], [-12.3, 5.4, 58.24], [-5.53, 5.23, 58.24], [-11.0, 3.82, 58.64], [-4.23, 0.95, 58.63], [-2.22, 0.91, 58.49], [-9.0, 3.88, 58.5], [-6.83, 0.95, 58.64], [-0.05, 3.82, 58.65], [-2.06, 3.86, 58.62], [-8.84, 0.93, 58.62], [-6.91, 3.82, 58.65], [-0.14, 0.96, 58.64], [-10.94, 0.97, 58.7], [-4.16, 3.81, 58.7], [-5.53, 2.46, 58.05], [-12.3, 2.32, 58.05], [-2.14, 2.41, 57.09], [-8.92, 2.38, 57.1], [-2.14, 5.29, 57.11], [-8.92, 5.36, 57.12], [-12.27, 5.27, 56.39], [-5.49, 5.39, 56.4], [-12.29, 2.4, 56.24], [-5.51, 2.4, 56.23], [-8.89, 2.23, 55.02], [-2.11, 2.56, 55.01], [-3.66, 3.82, 54.98], [-10.43, 0.97, 55.0], [-7.37, 0.94, 54.99], [-0.58, 3.84, 54.98], [-12.4, 0.74, 54.81], [-5.62, 4.05, 54.81], [-7.57, 3.87, 55.03], [-0.79, 0.93, 55.03], [-12.16, 4.01, 54.8], [-5.38, 0.78, 54.8], [-3.44, 0.94, 55.02], [-10.21, 3.85, 55.02], [-2.12, 5.2, 54.77], [-8.91, 5.46, 54.76], [-12.27, 2.39, 53.47], [-5.53, 2.39, 53.47], [-12.29, 5.29, 53.32], [-5.51, 5.37, 53.32], [-8.91, 2.44, 52.98], [-2.14, 2.36, 52.98], [-8.93, 5.35, 52.83], [-2.14, 5.34, 52.83], [-5.55, 2.58, 51.55], [-12.3, 2.25, 51.55], [-4.2, 0.94, 51.43], [-10.97, 3.9, 51.41], [-9.05, 3.72, 51.43], [-2.29, 1.09, 51.43], [-0.1, 3.88, 51.42], [-6.89, 0.92, 51.43], [-8.8, 1.11, 51.43], [-2.01, 3.69, 51.43], [-0.28, 0.89, 51.41], [-7.06, 3.95, 51.42], [-4.0, 3.92, 51.42], [-10.78, 0.87, 51.41], [-12.32, 5.49, 51.26], [-5.53, 5.21, 51.26], [-8.91, 5.34, 50.04], [-2.14, 5.35, 50.04], [-8.9, 2.44, 49.86], [-2.16, 2.37, 49.87], [-5.52, 2.35, 49.52], [-12.27, 2.43, 49.51], [-5.51, 5.33, 49.34], [-12.29, 5.32, 49.34], [-2.11, 5.18, 48.12], [-8.9, 5.46, 48.12], [-10.44, 0.86, 47.96], [-3.65, 3.93, 47.97], [-0.59, 3.9, 47.97], [-7.36, 0.85, 47.96], [-5.63, 3.69, 47.95], [-12.42, 1.11, 47.95], [-0.78, 0.92, 47.96], [-7.54, 3.86, 47.95], [-5.38, 1.08, 47.95], [-12.14, 3.71, 47.95], [-10.23, 3.86, 47.95], [-3.46, 0.9, 47.96], [-8.88, 2.21, 47.83], [-2.14, 2.55, 47.83], [-5.5, 5.32, 46.55], [-12.31, 5.33, 46.55], [-5.51, 2.36, 46.4], [-12.28, 2.43, 46.4], [-2.14, 5.38, 46.06], [-8.91, 5.3, 46.06], [-2.16, 2.41, 45.91], [-8.91, 2.4, 45.91], [-12.33, 5.52, 44.63], [-5.52, 5.18, 44.63], [-2.28, 0.78, 44.51], [-9.07, 4.02, 44.51], [-10.98, 3.87, 44.51], [-4.19, 0.96, 44.49], [-6.88, 0.95, 44.5], [-0.11, 3.86, 44.51], [-2.03, 4.05, 44.51], [-8.79, 0.76, 44.51], [-7.06, 3.82, 44.49], [-0.29, 1.02, 44.5], [-10.77, 0.99, 44.5], [-4.0, 3.8, 44.49], [-5.54, 2.56, 44.34], [-12.31, 2.28, 44.34], [-2.14, 2.4, 43.12], [-8.92, 2.41, 43.12], [-2.12, 5.38, 42.94], [-8.94, 5.3, 42.95], [-12.3, 5.28, 42.6], [-5.49, 5.37, 42.59], [-12.29, 2.4, 42.42], [-5.52, 2.39, 42.42], [-8.89, 2.25, 41.2], [-2.12, 2.52, 41.2], [-3.66, 3.8, 41.04], [-10.43, 1.0, 41.05], [-7.37, 0.96, 41.05], [-0.59, 3.78, 41.04], [-12.4, 0.75, 41.03], [-5.64, 4.04, 41.03], [-7.55, 3.86, 41.04], [-0.76, 0.93, 41.03], [-12.15, 4.02, 41.03], [-5.36, 0.78, 41.03], [-3.45, 0.93, 41.03], [-10.24, 3.84, 41.04], [-2.1, 5.15, 40.91], [-8.91, 5.49, 40.91], [-12.27, 2.39, 39.63], [-5.53, 2.39, 39.63], [-12.29, 5.29, 39.48], [-5.51, 5.37, 39.48], [-8.91, 2.44, 39.14], [-2.14, 2.36, 39.14], [-8.93, 5.35, 38.99], [-2.14, 5.34, 38.99], [-5.53, 2.53, 37.69], [-12.3, 2.27, 37.69], [-4.19, 0.93, 37.48], [-10.97, 3.88, 37.47], [-9.03, 3.72, 37.63], [-2.25, 1.08, 37.63], [-0.08, 3.88, 37.48], [-6.86, 0.92, 37.48], [-8.81, 1.12, 37.64], [-2.03, 3.69, 37.64], [-0.27, 0.89, 37.46], [-7.06, 3.93, 37.47], [-3.99, 3.91, 37.51], [-10.77, 0.88, 37.49], [-12.3, 5.48, 37.44], [-5.52, 5.19, 37.44], [-8.92, 5.35, 36.18], [-2.14, 5.32, 36.19], [-8.93, 2.42, 36.03], [-2.15, 2.39, 36.03], [-5.51, 2.47, 35.4], [-12.28, 2.35, 35.39], [-5.49, 5.34, 35.38], [-12.28, 5.34, 35.38], [-2.12, 5.21, 34.36], [-8.9, 5.46, 34.36], [-10.34, 0.91, 33.84], [-3.56, 3.89, 33.86], [-0.67, 3.89, 33.9], [-7.44, 0.9, 33.92], [-5.64, 3.95, 33.83], [-12.42, 0.89, 33.84], [-0.84, 0.91, 33.89], [-7.62, 3.88, 33.87], [-5.36, 1.03, 34.05], [-12.14, 3.8, 34.04], [-10.18, 3.88, 33.87], [-3.4, 0.91, 33.87], [-8.89, 2.26, 34.17], [-2.12, 2.54, 34.18], [-5.51, 5.44, 32.75], [-12.29, 5.26, 32.75], [-5.51, 2.41, 32.75], [-12.3, 2.41, 32.74]], "largest_force_eV_per_A": 0.07}, "notes_on_the_results": {"warnings": ["Alone, the slab of NbO₂ has states deep in its gap, as a face that isn't fully reconstructed does. Its bare levels, the dipole and the work may therefore be far from a real surface's, and so may the line-up where the crystals hardly bond.", "The joined cell has next to no gap in r²SCAN, so the offsets depend on how the states there are filled."]}, "run_times": ["structure search with the learned potential PET-MAD and D3 (288 atoms): 706 s on 16 vCPUs (AMD EPYC).", "r²SCAN+rVV10 potentials and edges of a bulk crystal in our DFT code, 2 runs (3 to 48 atoms): 5 to 22 s each on 16 vCPUs (AMD EPYC).", "HSE06 band edges of a bulk crystal in our DFT code (3 atoms): 15 s on 16 vCPUs (Intel Xeon).", "HSE06 band edges of a bulk crystal in our DFT code (48 atoms): 22 s on 60 vCPUs (AMD EPYC).", "r²SCAN+rVV10 relaxation of a slab in our DFT code, 2 runs (288 atoms): 972 to 1,044 s each on 60 vCPUs (AMD EPYC, Intel Xeon).", "r²SCAN+rVV10 single point of a slab in our DFT code, 2 runs (288 atoms): 385 to 410 s each on 60 vCPUs (Intel Xeon).", "r²SCAN+rVV10 relaxation of a slab in our DFT code, 3 runs (96 to 192 atoms): 58 to 968 s each on 16 vCPUs (AMD EPYC).", "r²SCAN+rVV10 single point of a slab in our DFT code, 3 runs (96 to 192 atoms): 67 to 257 s each on 16 vCPUs (AMD EPYC)."]}